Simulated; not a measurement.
{"formula": "Fr2Pb3O6", "space_group": "C2/m", "property": "band gap", "method": {"name": "HSE06, without phonons or spin–orbit coupling, but for the values that name the coupling", "program": "dft", "known_error": "In our tests on 150 semiconductors to which it gave 1 to 4 eV, HSE06 missed the measured gap by 0.3 eV on average, and was up to about 1 eV too narrow in ionic ones."}, "notes": ["HSE06's band edges were sought on its k-mesh, at points where the ground state's bands lie at or near their edges, and where its own levels pointed to a narrower gap. So a place that symmetry doesn't fix is usually taken from those bands, and is only rough.", "The change that spin–orbit coupling makes to the gap is from HSE06 made self-consistent with it.", "Coordinates of k are in the reciprocal axes of the conventional cell.", "The remaining notes are on the crystal's structure and ground state.", "Nearly all the compounds of Fr from which the hull is built are copies of like elements' compounds, so a missing competing phase is likelier than usual."], "values": {"band_gap_eV": 1.83, "gap_type": "indirect", "valence_top_at": "zone-boundary point k = (0.5, 0.5, 0)", "conduction_bottom_at": "Γ", "least_direct_gap_eV": 2.12, "least_direct_gap_at": "near k = (0.29, 0, 0.18)", "band_gap_with_spin_orbit_eV": 1.83, "least_direct_gap_with_spin_orbit_eV": 2.11}, "structure": {"cell": {"a": 6.074, "b": 10.626, "c": 7.355, "beta": 104.15}, "sites": [["Fr", "4g", 0, 0.1645, 0], ["Pb", "2c", 0, 0, 0.5], ["Pb", "4h", 0, 0.3351, 0.5], ["O", "4i", 0.3218, 0, 0.337], ["O", "8j", 0.23, 0.1871, 0.6614]], "relaxed_in": "r²SCAN", "starting_structure": "a guess, made by putting other elements into another crystal's structure, with its cell estimated from like compounds, by learned potentials and a fit to DFT's volumes"}, "ground_state": {"method": "r²SCAN", "program": "dft", "energy_above_hull_meV_per_atom": 79, "band_gap_eV": 1.22, "band_gap_with_spin_orbit_eV": 1.22, "magnetic_order": "none"}, "run_times": {"this_property": ["HSE06 single point with band energies (11 atoms, 80 k-points, bands at 7 k-points): 15 s on 32 vCPUs (AMD EPYC).", "HSE06 single point with band energies (11 atoms, 18 k-points, bands at 4 k-points): 12 s on 16 vCPUs (Intel Xeon).", "HSE06+SOC single point with band energies (11 atoms, 18 k-points, bands at 4 k-points): 4.4 min on 32 vCPUs (AMD EPYC).", "Together these used 2.6 vCPU-hours."]}}